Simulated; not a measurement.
{"material": "R-3m Bi₃Se₄(0001) on I4/mmm KAgO(211)", "family": "metals on semiconductors and insulators", "design": {"substrate": "KAgO", "film": "Bi3Se4", "fit": 1}, "method": "One abrupt interface between two stoichiometric slabs in vacuum, at 0 K, with the film strained to the substrate. Indices are on the axes of each space group's standard setting. Each crystal was relaxed beforehand in r²SCAN+rVV10 in VASP. The learned potential PET-MAD ranked its faces and endings, and with D3 chose the arrangement, and but for magnetic metals and some other magnets set the film's thinning and inner displacements and each slab's far face, which DFT holds as they are. r²SCAN+rVV10 in our DFT code (PAW, 480 eV, dipole correction) relaxed up to 6 Å on each side of the interface, and the same atoms of each slab alone, for up to three pairs of endings. The values are those of the pair with the highest work of separation less the cost of its two cuts, which is the potential's less what the bare slabs gain in DFT. Band edges are those of the unstrained bulk crystals in HSE06, plus any spin–orbit shift from r²SCAN in VASP, lined up by the atoms' potentials in each slab's middle, and followed to the interface along any field there.", "check_against_measurements": {"summary": "The barriers were compared with published measurements on 249 pairs, whatever face was measured and with a pair's two barriers related by its measured gap, and were 0.45 eV off for electrons and 0.53 for holes (root mean square), with the largest misses on wide gaps. Their differences between two substrates under one metal beat predicting none, though for electrons only narrowly without the gaps of over 5 eV, but those between two metals on one substrate didn't: they were 0.44 eV off against 0.38, though 70% of those measured at 0.2 eV or more had the right sign. The works were compared with those of 62 pairs, mostly from liquid drops on ceramics or glass and then raised by 28% (the median by which the solid metals' calculated surface energies exceed their liquids' measured surface tensions), and were 0.76 J/m² too high on average, most of all on nitrides, SiC and diamond, and their differences were worse than predicting none (1.04 against 0.54 J/m²). The dipole is unchecked. Where two metals' barriers were calculated to differ by 0.65 eV or more, the measured difference was typically a third of that, so a ranking of metals is the calculation's, and may not hold in real contacts. The 25 electron barriers that were calculated at 0.6 eV or less, with 1.5 eV or more for holes, were 0.5 eV too low on average. About a fifth of the library was added after this comparison: most of its magnets, ordered alloys and semimetals, every crystal of over 24 atoms, and those with Pr, Nd or a noble gas. Eleven electron barriers with those metals, seven of them Cr's, were then 0.77 eV off, or 0.43 without Cr on BN, which was 2.2 eV too low. Three more were stopped unfinished.", "properties": {"electron barrier": {"bar": "missed, with an error in a change of substrate of 0.63 eV, against a bar of 0.40 and 1.31 for predicting no change", "least_change_taken_as_resolved": "0.65 eV"}, "hole barrier": {"bar": "missed, with an error in a change of substrate of 0.80 eV, against a bar of 0.40 and 1.71 for predicting no change", "least_change_taken_as_resolved": "0.8 eV"}}, "failed": {"a barrier's change between two metals on one substrate": "an error of 0.44 eV, against a bar of 0.40 and 0.38 for predicting no change", "work of separation": "an error in a change of 1.04 J/m², against a bar of 0.45 and 0.54 for predicting no change"}}, "known_limit": "Against measurements of liquid metals on crystals with a gap, this method's works of separation did worse than predicting no change. They are those of ideal, clean faces, and can be many times the measured ones, above all on diamond, SiC and nitrides. Our DFT code often warns that a k-mesh, which is shifted off Γ, lacks the crystal's symmetry. For 107 bulk crystals with that warning, the HSE06 gaps were within 0.1 eV of VASP's. Its effect on the slabs is untested.", "warnings": ["Nothing tests how far the two crystals would react in time, or whether this interface could be grown. Other faces, endings or oxygen contents can give very different values."], "caution": "Some of these results are doubtful; see the notes after them.", "substrate": {"formula": "KAgO", "space_group": "I4/mmm", "lattice_lengths_A": [9.773, 9.773, 5.406], "face": "(211)", "cells_in_the_ending": 1, "outer_planes_before_relaxing": "K, O at 0.8 Å, Ag at 1.3 Å, O at 1.8 Å (the cut goes through a plane of K₂Ag, and leaves it partly filled, with K)", "on_the_relaxed_bare_face": "each element's outermost atom lies at a depth of 0.0 Å for K, 0.9 Å for O and 1.3 Å for Ag", "hse06_gap_eV": 2.96, "r2scan_rvv10_gap_without_spin_orbit_coupling_eV": 1.88, "spin_orbit_coupling_included": true, "bare_ionisation_energy_eV": 3.81, "bare_electron_affinity_eV": 0.85}, "film": {"formula": "Bi3Se4", "space_group": "R-3m", "lattice_lengths_A": [4.327, 4.327, 37.874], "face": "(0001)", "cells_in_the_ending": 1, "outer_planes_before_relaxing": "Se, Bi at 1.4 Å", "on_the_relaxed_bare_face": "each element's outermost atom lies at a depth of 0.0 Å for Se and 1.5 Å for Bi", "note": "The lattice lengths are the unstrained crystal's, and the bare levels the strained film's.", "bare_work_function_eV": 4.42}, "fit": "10 cells of Bi₃Se₄(0001) on 2 of KAgO(211), with [4-510] along [01-1], in 151.9 Å² and 214 atoms; the film is strained by −1.4% and −4.9% in the plane and +5.2% along its normal", "values": {"electron_barrier_eV": 2.14, "hole_barrier_eV": 0.82, "work_of_separation_J_per_m2": 0.17, "shortest_distance_across_A": 2.88, "interface_dipole_eV": 1.44}, "standard_errors": {}, "definitions": {"electron_barrier_eV": "The substrate's conduction edge less the Fermi level.", "hole_barrier_eV": "The Fermi level less the substrate's valence edge.", "work_of_separation_J_per_m2": "The energy to part the interface into two relaxed slabs, with the film still strained.", "shortest_distance_across_A": "The shortest distance between an atom of the substrate and one of the film.", "interface_dipole_eV": "How far joining raises the film's levels against the substrate's, from where a common vacuum level puts them."}, "search": ["the learned potential PET-MAD, with D3's dispersion, relaxed 32 placings, and has a work of separation of 0.21 J/m² for this one", "KAgO ends, before relaxing and in one cell of its face, in K, O at 0.8 Å, Ag at 1.3 Å, O at 1.8 Å (the cut goes through a plane of K₂Ag, and leaves it partly filled, with K)", "Bi₃Se₄ ends, before relaxing and in one cell of its face, in Se, Bi at 1.4 Å"], "other_endings": [], "bonding": "shortest distance across 2.88 Å (Se–O, the film's atom first); contacts within 1.17 times their covalent radii and 0.7 Å of both atoms' shortest: Se–K 4.6 per nm² at 3.09–3.72 Å, Bi–K 0.7 per nm² at 3.80 Å", "structure": {"cell_A": [[-4.467, 10.236, 0.0], [-10.374, -10.236, 0.0], [0.0, 0.0, 48.0]], "symbols": "K O Ag O Ag K K Ag K O O Ag Ag O O K Ag K K Ag K O O Ag Ag O O K Ag K K Ag K O O Ag Ag O O K Ag K K Ag K O O Ag Ag O O K Ag K K Ag K O O Ag Ag O O K Ag K K Ag O Ag O K K O Ag O Ag K K Ag K O O Ag Ag O O K Ag K K Ag K O O Ag Ag O O K Ag K K Ag K O O Ag Ag O O K Ag K K Ag K O O Ag Ag O O K Ag K K Ag K O O Ag Ag O O K Ag K K Ag O Ag O K Se Bi Se Bi Se Bi Se Se Bi Se Bi Se Bi Se Se Bi Se Bi Se Bi Se Se Bi Se Bi Se Bi Se Se Bi Se Bi Se Bi Se Se Bi Se Bi Se Bi Se Se Bi Se Bi Se Bi Se Se Bi Se Bi Se Bi Se Se Bi Se Bi Se Bi Se Se Bi Se Bi Se Bi Se", "substrate_atoms": 144, "positions_from_the_learned_potential_A": [[-14.16, -0.68, 6.57], [-11.88, -1.07, 7.49], [-9.94, -1.53, 7.91], [-7.99, -2.01, 8.36], [-4.5, 0.38, 8.93], [-13.01, -3.0, 8.82], [-9.83, -7.6, 9.9], [-7.98, -0.6, 9.86], [-8.73, -4.01, 9.95], [-4.49, 1.81, 10.39], [-3.42, 5.66, 10.75], [-2.55, 1.35, 10.86], [-11.89, -5.15, 11.21], [-0.62, 0.81, 11.34], [-9.96, -5.67, 11.68], [-5.56, 0.16, 12.16], [-3.44, 7.04, 12.24], [-4.52, 3.7, 12.2], [-8.84, -1.0, 13.22], [-9.96, -4.31, 13.25], [-10.81, -7.71, 13.35], [-13.79, -1.83, 13.74], [-5.39, 1.93, 14.12], [-11.89, -2.36, 14.26], [-3.48, 1.37, 14.61], [-9.98, -2.93, 14.75], [-1.58, 0.83, 15.13], [-4.56, 6.71, 15.53], [-5.41, 3.32, 15.63], [-6.53, 0.01, 15.66], [-10.81, -4.72, 16.61], [-1.56, 2.21, 16.64], [-9.83, -1.18, 16.75], [-5.39, 4.69, 17.14], [-4.4, 8.45, 17.52], [-3.48, 4.16, 17.66], [-12.87, -2.35, 18.01], [-1.58, 3.59, 18.15], [-10.97, -2.88, 18.53], [-6.53, 3.0, 18.92], [-4.42, 9.84, 19.03], [-8.5, -3.71, 19.06], [-2.4, 1.81, 20.01], [-10.95, -1.51, 20.04], [-11.79, -4.9, 20.15], [-10.31, -9.26, 20.54], [-9.33, -5.5, 20.92], [-5.45, 0.44, 21.06], [-4.47, 4.18, 21.41], [-10.97, -0.12, 21.55], [-2.56, 3.64, 21.93], [-8.5, -0.72, 22.32], [-9.34, -4.11, 22.44], [-10.47, -7.44, 22.44], [-11.85, -1.92, 23.49], [-2.55, 4.98, 23.47], [-3.39, 1.65, 23.52], [-9.32, -2.73, 23.98], [-0.92, 0.98, 24.27], [-4.47, 6.95, 24.5], [-6.4, 0.42, 24.8], [-12.97, -3.89, 24.97], [-11.9, -0.03, 25.25], [-10.56, -4.37, 25.7], [-11.31, -7.74, 25.66], [-9.5, -0.82, 25.83], [-3.2, 5.09, 27.29], [-4.45, 1.42, 26.68], [-11.3, -6.35, 27.15], [-6.31, 3.38, 27.75], [-4.36, 2.9, 28.08], [-1.93, 2.05, 28.61], [-6.73, -0.68, 6.57], [-4.46, -1.07, 7.49], [-2.52, -1.53, 7.91], [-5.03, 8.22, 8.36], [-11.92, 0.38, 8.93], [-5.59, -3.0, 8.82], [-6.87, 2.63, 9.9], [-5.03, 9.64, 9.86], [-5.78, 6.23, 9.95], [-11.91, 1.81, 10.39], [-6.37, -4.58, 10.75], [-9.97, 1.35, 10.86], [-8.94, 5.08, 11.21], [-8.04, 0.81, 11.34], [-7.01, 4.57, 11.68], [-12.98, 0.16, 12.16], [-6.39, -3.2, 12.24], [-7.48, -6.54, 12.2], [-1.42, -1.0, 13.22], [-7.01, 5.92, 13.25], [-7.86, 2.53, 13.35], [-6.37, -1.83, 13.74], [-12.81, 1.93, 14.12], [-4.47, -2.36, 14.26], [-10.9, 1.37, 14.61], [-7.03, 7.31, 14.75], [-9.0, 0.83, 15.13], [-7.51, -3.53, 15.53], [-8.36, -6.92, 15.63], [-13.95, 0.01, 15.66], [-7.86, 5.52, 16.61], [-8.98, 2.21, 16.64], [-2.4, -1.18, 16.75], [-8.34, -5.54, 17.14], [-7.36, -1.78, 17.52], [-6.44, -6.08, 17.66], [-5.45, -2.35, 18.01], [-9.0, 3.59, 18.15], [-3.54, -2.88, 18.53], [-9.48, -7.24, 18.92], [-7.38, -0.4, 19.03], [-5.54, 6.53, 19.06], [-9.83, 1.81, 20.01], [-3.53, -1.51, 20.04], [-8.84, 5.34, 20.15], [-7.36, 0.98, 20.54], [-6.37, 4.74, 20.92], [-12.87, 0.44, 21.06], [-7.42, -6.06, 21.41], [-3.54, -0.12, 21.55], [-9.98, 3.64, 21.93], [-1.08, -0.72, 22.32], [-6.4, 6.12, 22.45], [-7.51, 2.8, 22.46], [-4.42, -1.92, 23.48], [-5.5, -5.25, 23.47], [-10.78, 1.65, 23.53], [-6.39, 7.49, 23.99], [-8.32, 0.98, 24.32], [-7.41, -3.28, 24.49], [-13.84, 0.43, 24.77], [-5.52, -3.88, 24.96], [-4.46, -0.04, 25.26], [-7.58, 5.83, 25.73], [-8.3, 2.45, 25.75], [-2.06, -0.83, 25.78], [-6.11, -5.13, 27.22], [-11.94, 1.49, 26.61], [-8.25, 3.85, 27.24], [-9.35, -6.76, 27.65], [-7.41, -7.22, 27.95], [-9.65, 2.23, 28.68], [-9.11, -2.27, 41.43], [-9.64, 0.1, 39.94], [-7.33, -0.6, 37.87], [-7.84, 1.77, 36.15], [-9.55, 0.04, 34.39], [-7.2, -0.73, 32.4], [-7.66, 1.67, 31.03], [-6.29, -5.35, 41.43], [-6.81, -2.97, 39.94], [-4.5, -3.67, 37.87], [-5.01, -1.3, 36.15], [-6.72, -3.08, 34.4], [-4.38, -3.71, 32.33], [-4.92, -1.34, 30.83], [-10.3, -6.37, 41.43], [-10.82, -3.99, 39.94], [-8.51, -4.69, 37.87], [-9.02, -2.33, 36.15], [-10.7, -4.05, 34.43], [-8.41, -4.74, 32.32], [-8.93, -2.34, 30.82], [-3.93, 2.84, 41.43], [-4.45, 5.22, 39.94], [-2.14, 4.52, 37.87], [-13.03, -3.35, 36.15], [-4.35, 5.21, 34.41], [-2.03, 4.44, 32.41], [-12.95, -3.45, 30.83], [-7.93, 1.82, 41.43], [-8.46, 4.2, 39.94], [-6.15, 3.49, 37.87], [-6.66, 5.86, 36.15], [-8.38, 4.14, 34.42], [-6.05, 3.5, 32.46], [-6.55, 5.8, 30.81], [-11.94, 0.8, 41.43], [-7.99, -7.06, 39.94], [-10.15, 2.47, 37.87], [-6.2, -5.4, 36.15], [-7.9, -7.11, 34.37], [-10.05, 2.4, 32.47], [-6.08, -5.42, 30.86], [-1.1, -0.23, 41.43], [-1.63, 2.15, 39.94], [-9.69, -8.79, 37.87], [-10.2, -6.42, 36.15], [-1.52, 2.08, 34.41], [-9.58, -8.85, 32.34], [-10.14, -6.5, 30.82], [-5.11, -1.25, 41.43], [-5.63, 1.13, 39.94], [-3.32, 0.42, 37.87], [-3.83, 2.79, 36.15], [-5.53, 1.07, 34.42], [-3.24, 0.39, 32.4], [-3.82, 2.8, 30.94], [-13.12, -3.3, 41.43], [-13.64, -0.92, 39.94], [-11.33, -1.62, 37.87], [-11.84, 0.74, 36.15], [-13.55, -0.98, 34.4], [-11.23, -1.7, 32.34], [-11.74, 0.66, 30.87], [-6.75, 5.91, 41.43], [-2.81, -1.94, 39.94], [-4.97, 7.59, 37.87], [-1.01, -0.28, 36.15], [-2.7, -1.99, 34.42], [-4.86, 7.51, 32.33], [-0.95, -0.3, 30.84]], "relaxed_positions_A": [[-14.16, -0.68, 6.57], [-11.88, -1.07, 7.49], [-9.94, -1.53, 7.91], [-7.99, -2.01, 8.36], [-4.5, 0.38, 8.93], [-13.01, -3.0, 8.82], [-9.83, -7.6, 9.9], [-7.98, -0.6, 9.86], [-8.73, -4.01, 9.95], [-4.49, 1.81, 10.39], [-3.42, 5.66, 10.75], [-2.55, 1.35, 10.86], [-11.89, -5.15, 11.21], [-0.62, 0.81, 11.34], [-9.96, -5.67, 11.68], [-5.56, 0.16, 12.16], [-3.44, 7.04, 12.24], [-4.52, 3.7, 12.2], [-8.84, -1.0, 13.22], [-9.96, -4.31, 13.25], [-10.81, -7.71, 13.35], [-13.79, -1.83, 13.74], [-5.39, 1.93, 14.12], [-11.89, -2.36, 14.26], [-3.48, 1.37, 14.61], [-9.98, -2.93, 14.75], [-1.58, 0.83, 15.13], [-4.56, 6.71, 15.53], [-5.41, 3.32, 15.63], [-6.53, 0.01, 15.66], [-10.81, -4.72, 16.61], [-1.56, 2.21, 16.64], [-9.83, -1.18, 16.75], [-5.39, 4.69, 17.14], [-4.4, 8.45, 17.52], [-3.48, 4.16, 17.66], [-12.87, -2.35, 18.01], [-1.58, 3.59, 18.15], [-10.97, -2.88, 18.53], [-6.53, 3.0, 18.92], [-4.42, 9.84, 19.03], [-8.5, -3.71, 19.06], [-2.4, 1.81, 20.01], [-10.95, -1.51, 20.04], [-11.79, -4.9, 20.15], [-10.31, -9.26, 20.54], [-9.33, -5.5, 20.92], [-5.45, 0.44, 21.06], [-4.47, 4.18, 21.41], [-10.97, -0.12, 21.55], [-2.56, 3.64, 21.93], [-8.5, -0.72, 22.32], [-9.34, -4.11, 22.44], [-10.46, -7.42, 22.43], [-11.85, -1.9, 23.47], [-2.57, 4.98, 23.47], [-3.4, 1.66, 23.51], [-9.33, -2.72, 23.98], [-0.91, 1.01, 24.28], [-4.48, 6.94, 24.49], [-6.4, 0.45, 24.8], [-12.97, -3.88, 24.97], [-11.9, 0.01, 25.27], [-10.56, -4.35, 25.68], [-11.28, -7.73, 25.68], [-9.5, -0.8, 25.79], [-3.23, 5.04, 27.19], [-4.47, 1.41, 26.71], [-11.28, -6.34, 27.18], [-6.32, 3.37, 27.78], [-4.37, 2.88, 28.11], [-1.93, 2.04, 28.6], [-6.73, -0.68, 6.57], [-4.46, -1.07, 7.49], [-2.52, -1.53, 7.91], [-5.03, 8.22, 8.36], [-11.92, 0.38, 8.93], [-5.59, -3.0, 8.82], [-6.87, 2.63, 9.9], [-5.03, 9.64, 9.86], [-5.78, 6.23, 9.95], [-11.91, 1.81, 10.39], [-6.37, -4.58, 10.75], [-9.97, 1.35, 10.86], [-8.94, 5.08, 11.21], [-8.04, 0.81, 11.34], [-7.01, 4.57, 11.68], [-12.98, 0.16, 12.16], [-6.39, -3.2, 12.24], [-7.48, -6.54, 12.2], [-1.42, -1.0, 13.22], [-7.01, 5.92, 13.25], [-7.86, 2.53, 13.35], [-6.37, -1.83, 13.74], [-12.81, 1.93, 14.12], [-4.47, -2.36, 14.26], [-10.9, 1.37, 14.61], [-7.03, 7.31, 14.75], [-9.0, 0.83, 15.13], [-7.51, -3.53, 15.53], [-8.36, -6.92, 15.63], [-13.95, 0.01, 15.66], [-7.86, 5.52, 16.61], [-8.98, 2.21, 16.64], [-2.4, -1.18, 16.75], [-8.34, -5.54, 17.14], [-7.36, -1.78, 17.52], [-6.44, -6.08, 17.66], [-5.45, -2.35, 18.01], [-9.0, 3.59, 18.15], [-3.54, -2.88, 18.53], [-9.48, -7.24, 18.92], [-7.38, -0.4, 19.03], [-5.54, 6.53, 19.06], [-9.83, 1.81, 20.01], [-3.53, -1.51, 20.04], [-8.84, 5.34, 20.15], [-7.36, 0.98, 20.54], [-6.37, 4.74, 20.92], [-12.87, 0.44, 21.06], [-7.42, -6.06, 21.41], [-3.54, -0.12, 21.55], [-9.98, 3.64, 21.93], [-1.08, -0.72, 22.32], [-6.39, 6.13, 22.44], [-7.5, 2.81, 22.45], [-4.43, -1.91, 23.47], [-5.52, -5.25, 23.46], [-10.79, 1.66, 23.51], [-6.39, 7.5, 23.98], [-8.32, 1.01, 24.32], [-7.42, -3.28, 24.48], [-13.83, 0.46, 24.77], [-5.53, -3.87, 24.96], [-4.46, -0.02, 25.27], [-7.58, 5.83, 25.69], [-8.28, 2.47, 25.76], [-2.06, -0.82, 25.76], [-6.13, -5.15, 27.17], [-11.96, 1.5, 26.67], [-8.24, 3.87, 27.26], [-9.36, -6.78, 27.72], [-7.42, -7.23, 28.04], [-9.62, 2.24, 28.67], [-9.13, -2.27, 41.39], [-9.65, 0.1, 39.9], [-7.34, -0.6, 37.83], [-7.85, 1.77, 36.1], [-9.55, 0.03, 34.37], [-7.2, -0.74, 32.39], [-7.65, 1.67, 31.03], [-6.3, -5.34, 41.39], [-6.82, -2.97, 39.9], [-4.52, -3.67, 37.83], [-5.03, -1.3, 36.1], [-6.73, -3.08, 34.38], [-4.38, -3.74, 32.31], [-4.9, -1.35, 30.86], [-10.31, -6.37, 41.39], [-10.83, -3.99, 39.9], [-8.52, -4.69, 37.83], [-9.03, -2.33, 36.1], [-10.71, -4.04, 34.41], [-8.41, -4.79, 32.28], [-8.92, -2.38, 30.84], [-3.94, 2.84, 41.39], [-4.46, 5.22, 39.9], [-2.15, 4.52, 37.83], [-13.04, -3.35, 36.1], [-4.34, 5.21, 34.38], [-2.01, 4.41, 32.38], [-12.94, -3.46, 30.86], [-7.94, 1.82, 41.39], [-8.47, 4.2, 39.9], [-6.16, 3.49, 37.83], [-6.67, 5.86, 36.1], [-8.39, 4.16, 34.4], [-6.04, 3.46, 32.46], [-6.55, 5.78, 30.83], [-11.95, 0.8, 41.39], [-8.01, -7.06, 39.9], [-10.16, 2.47, 37.83], [-6.21, -5.4, 36.1], [-7.91, -7.11, 34.36], [-10.04, 2.36, 32.44], [-6.07, -5.46, 30.88], [-1.11, -0.23, 41.39], [-1.64, 2.15, 39.9], [-9.7, -8.79, 37.83], [-10.21, -6.42, 36.1], [-1.52, 2.09, 34.39], [-9.59, -8.84, 32.31], [-10.12, -6.5, 30.76], [-5.12, -1.25, 41.39], [-5.64, 1.13, 39.9], [-3.33, 0.42, 37.83], [-3.84, 2.79, 36.1], [-5.54, 1.07, 34.4], [-3.24, 0.37, 32.38], [-3.82, 2.78, 30.94], [-13.13, -3.3, 41.39], [-13.65, -0.92, 39.9], [-11.35, -1.62, 37.83], [-11.86, 0.74, 36.1], [-13.55, -0.96, 34.37], [-11.23, -1.71, 32.33], [-11.73, 0.66, 30.87], [-6.76, 5.92, 41.39], [-2.82, -1.94, 39.9], [-4.98, 7.59, 37.83], [-1.02, -0.28, 36.1], [-2.71, -2.0, 34.4], [-4.86, 7.47, 32.31], [-0.95, -0.31, 30.87]], "largest_force_eV_per_A": 0.025}, "notes_on_the_results": {"warnings": ["KAgO's bare levels, and so the dipole, are those of its partly filled plane, and may be far from a real surface's. So may the line-up, where the crystals hardly bond."]}, "run_times": ["structure search with the learned potential PET-MAD and D3 (214 atoms): 340 s on 16 vCPUs (AMD EPYC).", "r²SCAN+rVV10 potentials and edges of a bulk crystal in our DFT code (12 atoms): 13 s on 16 vCPUs (AMD EPYC).", "HSE06 band edges of a bulk crystal in our DFT code (12 atoms): 20 s on 16 vCPUs (AMD EPYC).", "r²SCAN+rVV10 relaxation of a slab in our DFT code, 3 runs (70 to 214 atoms): 76 to 1,205 s each on 16 vCPUs (AMD EPYC).", "r²SCAN+rVV10 single point of a slab in our DFT code (214 atoms): 818 s on 60 vCPUs (Intel Xeon).", "r²SCAN+rVV10 single point of a slab in our DFT code, 2 runs (70 to 144 atoms): 54 to 188 s each on 16 vCPUs (AMD EPYC)."]}